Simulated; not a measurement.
{"reaction": "IrCl(CO)3 + N2O → IrOCl(CO)3 + N2", "what": "Oxidation in the gas: N2O gives its O to the metal.", "about": "One reaction of two uncharged molecules in the gas. The first is a precursor for atomic layer or chemical vapour deposition, a fragment of one or the product of its earlier exchanges, and the other a co-reactant, etchant, by-product or radical that it may meet. Such reactions run where doses overlap, and are only analogues of those on a surface. The reaction was listed by rule, so the same pair may react faster in another way, and its molecules may never have been made. Each is taken as a monomer, though some, such as BH3 and many of Al's, dimerise. Formulas show which atoms are joined, and no multiple bonds.", "method": {"program": "PySCF 2.15.1, in Gaussian basis sets with density fitting. Elements beyond Kr have scalar-relativistic core potentials, and lighter ones no relativity.", "search": "The learned potential OrbMol-v2 searched each molecule's shapes, conformers and spins. It sought the path from random guesses with the bonds half made, and by drawing the free molecules together, and followed each saddle down on both sides. Isomers of one complex are taken to interconvert freely.", "structures": "The lowest few forms of each molecule and the lowest path's saddles were relaxed in ωB97X-D3(BJ), in def2-TZVP with def2-SVP on C and H. So were that path's intermediates, and the reactants' complex and the deepest one where the potential binds them by over 34 kJ/mol, in one whole spin. That functional also gave the harmonic vibrations (by finite differences), the dipoles, the Mayer bond orders and the Hirshfeld charges, whose free atoms are spherical, spin-restricted Hartree–Fock ones.", "energies": "Single points on those structures in def2-TZVPD, with no counterpoise correction. ωB97M-V is the main method, and each molecule has the spin that is lowest in it. Open shells are unrestricted, and so is a singlet saddle, pair's complex or molecule with a partly filled d shell, where ωB97X-D3(BJ) finds that lower. Those states were tested for stability only in that functional, from which the others start. The d⁰ molecules of Cr, Ru and Os were tested too, unless a doubt says otherwise, but are taken as open shells only where all four functionals prefer that by 8 kJ/mol or more, since exact exchange favours it. Other singlet molecules are restricted and untested. r²SCAN has no exact exchange, and usually puts barriers too low. Spin–orbit coupling is left out, but for the levels of free O, OH and halogen atoms, which are from separate first-order PBE0 runs in our DFT code.", "CCSD(T)": "On restricted Hartree–Fock orbitals with a frozen core, in def2-TZVPP, plus MP2's change on going to def2-QZVPP. It isn't extrapolated to a complete basis. Transition metals' outer s and p shells, and the d shells of Ga to Br and In to I, are correlated in these valence bases with no counterpoise correction, which overbinds their saddles and complexes (by up to 26 kJ/mol, or 39%, in a few tests in MP2).", "thermal_terms": "Ideal gases at 1 bar, of rigid rotors with unscaled harmonic vibrations, each in one conformer. The entropy of modes under about 100 cm⁻¹ is damped by Grimme's formula. All the methods share these terms.", "rates": "Transition-state theory from the free reactants over each saddle, with Eckart's tunnelling. That is in series with their meeting, as hard spheres 5 Å across, and with the products' parting, by detailed balance with such a meeting (or for a single product, with its falling apart at kT/h). They're forward rates, in the limit of high pressure, with any complex in a steady state. An error of 10 kJ/mol changes one eightfold at 300 °C. The shared entropies' error can be tenfold too, and isn't in the spread."}, "known_errors": ["Against measurements on small molecules, ωB97M-V missed three of our five marks. Its reaction enthalpies are off by 7 kJ/mol on average (8%) in 27 cases with no transition metal, which passed, and by 20 (24%) in 14 with one, which missed. Its 16 rates of abstraction are off threefold on average, which passed. Its 12 other rates are off twentyfold, and their changes between like cases by 106%, which missed. The worst are its only two of transition metals: Ti(NMe2)4 with NH3 is ten million times too slow, for no known reason, and Fe(CO)4 with H2, which changes spin, 20,000 times too fast. Its 20 activation energies are off by 7 kJ/mol (42%), which missed. In that order CCSD(T), which lacks that Ti case, is off by 6%, 16%, elevenfold, eightfold and 21%. Four more cases have no calculated rate. Nearly all the rates are of silanes and germanes, and none is of Mo, W, Ru, Rh or Ir, nor of an exchange between centres, a silylation, an addition to an oxo or a transfer of O.", "In 47 random cases with a rate, most of them small, a separate search from other random starts gave one over ten times higher in 1 (2%), by 300,000 times, and over ten times lower in 2.", "DFT refines only the potential's lowest saddle for a stage, unless that fails. "], "molecules": {"IrCl(CO)3": {"spin": "singlet", "charges_e": ["Ir -0.00"], "dipole_D": 2.78, "symmetry_number": 2}, "N2O": {"spin": "singlet", "reacting_bonds": ["N–O 1.18 Å, order 1.74"], "charges_e": ["N +0.22"], "dipole_D": 0.16, "symmetry_number": 1}, "IrOCl(CO)3": {"spin": "singlet", "reacting_bonds": ["Ir–O 1.78 Å, order 1.53"], "charges_e": ["Ir +0.27"], "dipole_D": 6.5, "symmetry_number": 1}, "N2": {"spin": "singlet", "dipole_D": 0.0, "symmetry_number": 2}}, "reaction_enthalpy_at_298_K_kJ_mol": {"ωB97M-V": 2.8, "PW6B95-D3(BJ)": 22.0, "PBE0-D3(BJ)": 34.5, "r²SCAN-D4": 9.9, "CCSD(T)": -26.5, "range": "61.0 kJ/mol, 319% of their mean size", "signs": "differ"}, "of_which_zero_point_kJ_mol": -7.5, "reaction_entropy_at_298_K_J_mol_K": -2.3, "ωB97M-V_reaction_free_energy_at_1_bar_kJ_mol": {"100 °C": 3.6, "200 °C": 3.6, "300 °C": 3.3, "400 °C": 3.1}, "paths": [{"whole_spin": "singlet", "tries": 568, "path": "The lowest that one search found. A lower one may exist.", "another_search": "Those tries were in two searches, of which the other gave a path that DFT didn't confirm whole.", "stages": [{"saddle_between": "the reactants' complex and the products' complex, by descents in DFT", "imaginary_mode_cm-1": "672i", "enthalpy_over_the_free_reactants_at_298_K_kJ_mol": {"ωB97M-V": 192.2, "PW6B95-D3(BJ)": 199.9, "PBE0-D3(BJ)": 210.4, "r²SCAN-D4": 185.0, "CCSD(T)": 178.2, "range": "32.2 kJ/mol, 17% of their mean size", "signs": "agree"}, "of_which_zero_point_kJ_mol": -8.6, "entropy_at_298_K_J_mol_K": -125.3, "parting": ["N–O 1.67 Å, order 0.49"], "forming": ["Ir–O 2.21 Å, order 0.53"], "charge_on_the_first_reactants_atoms_e": 0.22, "structure_Å": "Ir 0.00 0.00 0.00; C -0.32 1.65 -0.82; O -0.52 2.66 -1.32; C 0.55 0.84 1.69; O 0.90 1.28 2.66; C -0.46 -1.00 -1.62; O -0.68 -1.61 -2.54; Cl 0.19 -2.05 1.08; N 4.55 -0.79 -0.95; N 3.66 -0.14 -1.05; O 2.06 0.25 -0.77"}]}], "rates": {"°C": [100, 200, 300, 400], "log10_rate_constant_cm3_per_molecule_and_s": {"ωB97M-V": [-39.9, -34.1, -30.4, -27.7], "PW6B95-D3(BJ)": [-40.9, -35.0, -31.1, -28.3], "PBE0-D3(BJ)": [-42.4, -36.2, -32.0, -29.1], "r²SCAN-D4": [-38.9, -33.3, -29.7, -27.2], "CCSD(T)": [-37.9, -32.6, -29.1, -26.6], "range": [4.5, 3.6, 2.9, 2.5]}, "ωB97M-V_log10_chance_per_collision": [-30.4, -24.7, -21.0, -18.4], "ωB97M-V_limited_at_300_°C_by": "a saddle", "ωB97M-V_tunnelling_factor_at_the_highest_saddle": [1.3, 1.2, 1.1, 1.1]}, "doubts": ["N2O's saddles are easily missed. In 49 such reactions of carbonyls, half as many tries again raised three rates (6%) by two to six powers of ten, so a far faster path may exist.", "Some of these results are doubtful; see the notes after them."], "notes_on_the_results": {"doubts": ["In ωB97X-D3(BJ) IrOCl(CO)3 has a singlet form at least 281 kJ/mol lower, in which a new C–O bond has formed and a ligand has left the Ir, so it may not last.", "On the potential the singlet saddle's descent towards the products stops in a strained form, about 171 kJ/mol over them. The way between the two wasn't sought, so the barrier may be higher."]}, "run_times": ["search over shapes, conformers and spins, with the learned potential OrbMol-v2, 4 runs (2 to 9 atoms): 12 to 48 s each on 4 vCPUs (AMD EPYC, Intel Xeon).", "ωB97X-D3(BJ) relaxations and vibrations, and single points in four functionals, in PySCF, 2 runs (8 to 9 atoms): 2,009 to 3,676 s each on 16 vCPUs (AMD EPYC, Intel Xeon).", "ωB97X-D3(BJ) relaxations and vibrations, and single points in four functionals, in PySCF, 2 runs (2 to 3 atoms): 9 to 39 s each on 4 vCPUs (AMD EPYC).", "search for a reaction's path, with the learned potential OrbMol-v2, 3 runs (11 atoms): 566 to 928 s each on 16 vCPUs (AMD EPYC).", "ωB97X-D3(BJ) saddle search and vibrations, and single points in four functionals, in PySCF, 2 runs (11 atoms): 2,069 to 13,886 s each on 16 vCPUs (AMD EPYC).", "CCSD(T) in a triple-zeta basis, and MP2 in that and a quadruple-zeta one, in PySCF (11 atoms): 5,896 s on 32 vCPUs (AMD EPYC).", "CCSD(T) in a triple-zeta basis, and MP2 in that and a quadruple-zeta one, in PySCF, 2 runs (8 to 9 atoms): 1,254 to 1,935 s each on 16 vCPUs (AMD EPYC).", "CCSD(T) in a triple-zeta basis, and MP2 in that and a quadruple-zeta one, in PySCF, 2 runs (2 to 3 atoms): 11 to 19 s each on 4 vCPUs (AMD EPYC)."]}